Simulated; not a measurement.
{"series": "Wet etching by water, helped by H₃PO₄, with 3 further water molecules: Si(SiH₃)–SiH₃, with H or F on the centre", "what_changes": "the number of F groups on the centre", "about": "These values are gathered from the members' own records, and the series may have further members that aren't given here. A pair of members is compared in the methods that have both. The methods disagree on it if two put it in opposite orders, each by more than any stated margin, and it's otherwise too close to tell if one is within that margin. Signs are counted likewise. A percentage is null where the mean size is within the margin. Agreement between methods doesn't show that they're right.", "quantities": [{"quantity": "the free-energy barrier at 25 °C, in kJ/mol, as the largest rise from the separate reactants, their complex or an intermediate", "methods_and_checks": ["Each cluster is a free molecule, whose name gives the bond that breaks after a dash, or as atoms 1 and 2 of its SMILES, and one step's rate isn't a film's etch rate. The functionals' values are def2-TZVPD single points by PySCF 2.15.1, in SMD water unless another continuum is named, on B3LYP-D4's structures, which a learned potential proposed, and with B3LYP-D4's vibrations. Any CCSD(T) is Psi4 1.11's DLPNO, with MP2's correction to the basis limit and ωB97M-V's solvation. The separate reactants are the cluster alone, and the etchant with its waters, each at 1 mol/L but for water, which is pure. Every method's barrier is along the path whose top is the lowest found by ωB97M-V, though it may start from a minimum beside that path, and every method's highest free energy is on that same path, which needn't be the lowest by the other methods. These calculations missed their check against measurements. ωB97M-V's barriers are 13 kJ/mol (17%) off on average for molecules in water, and order 49 of 53 clearly different pairs rightly, but its differences are about as far off as the measured ones are large. Against films' etch rates it's 27 kJ/mol (30%) off for Si, Ge and their compounds, and 44 (54%) too low for metals' oxides. It orders only 24 of 35 clear pairs of films rightly, and wrongly makes nitride faster than silica in dilute HF, and Ge slower than Si in H₂O₂.", "Water's own path also runs in such a bath, so a barrier above water's doesn't mean that this etchant slows the step."], "members": [{"member": "SiH₂(SiH₃)–SiH₃", "note": "Direct.", "ωB97M-V": 143.0, "PBE0-D3(BJ)": 140.2, "r²SCAN-D4": 139.7, "LC-ωPBE-D3(BJ)": 149.8, "ωB97M-V in C-PCM": 151.4}, {"member": "SiH(SiH₃)F–SiH₃", "note": "Associative.", "ωB97M-V": 104.2, "PBE0-D3(BJ)": 102.6, "r²SCAN-D4": 99.3, "LC-ωPBE-D3(BJ)": 115.9, "ωB97M-V in C-PCM": 117.7}, {"member": "Si(SiH₃)F₂–SiH₃", "note": "Associative.", "ωB97M-V": 85.2, "PBE0-D3(BJ)": 84.8, "r²SCAN-D4": 80.8, "LC-ωPBE-D3(BJ)": 98.8, "ωB97M-V in C-PCM": 89.8}], "agreement": {"margin": 4.0, "all methods": {"on_each_member's_sign": {"agree": 3, "disagree": 0}, "on_each_pair's_order": {"agree": 3, "disagree": 0}}, "PBE0-D3(BJ) against ωB97M-V": {"on_each_member's_sign": {"agree": 3, "disagree": 0}, "on_each_pair's_order": {"agree": 3, "disagree": 0}, "mean_difference": -1.6, "mean_absolute_difference_as_percent_of_the_mean_size": 1.4, "mean_absolute_difference_in_changes_between_members_as_percent_of_their_mean_size": 4.2}, "r²SCAN-D4 against ωB97M-V": {"on_each_member's_sign": {"agree": 3, "disagree": 0}, "on_each_pair's_order": {"agree": 3, "disagree": 0}, "mean_difference": -4.2, "mean_absolute_difference_as_percent_of_the_mean_size": 3.8, "mean_absolute_difference_in_changes_between_members_as_percent_of_their_mean_size": 2.8}, "LC-ωPBE-D3(BJ) against ωB97M-V": {"on_each_member's_sign": {"agree": 3, "disagree": 0}, "on_each_pair's_order": {"agree": 3, "disagree": 0}, "mean_difference": 10.7, "mean_absolute_difference_as_percent_of_the_mean_size": 9.7, "mean_absolute_difference_in_changes_between_members_as_percent_of_their_mean_size": 11.8}, "ωB97M-V in C-PCM against ωB97M-V": {"on_each_member's_sign": {"agree": 3, "disagree": 0}, "on_each_pair's_order": {"agree": 3, "disagree": 0}, "mean_difference": 8.83, "mean_absolute_difference_as_percent_of_the_mean_size": 8.0, "mean_absolute_difference_in_changes_between_members_as_percent_of_their_mean_size": 15.4}}}, {"quantity": "the path's highest free energy above the separate reactants at 25 °C, in kJ/mol", "methods_and_checks": ["Each cluster is a free molecule, whose name gives the bond that breaks after a dash, or as atoms 1 and 2 of its SMILES, and one step's rate isn't a film's etch rate. The functionals' values are def2-TZVPD single points by PySCF 2.15.1, in SMD water unless another continuum is named, on B3LYP-D4's structures, which a learned potential proposed, and with B3LYP-D4's vibrations. Any CCSD(T) is Psi4 1.11's DLPNO, with MP2's correction to the basis limit and ωB97M-V's solvation. The separate reactants are the cluster alone, and the etchant with its waters, each at 1 mol/L but for water, which is pure. Every method's barrier is along the path whose top is the lowest found by ωB97M-V, though it may start from a minimum beside that path, and every method's highest free energy is on that same path, which needn't be the lowest by the other methods. These calculations missed their check against measurements. ωB97M-V's barriers are 13 kJ/mol (17%) off on average for molecules in water, and order 49 of 53 clearly different pairs rightly, but its differences are about as far off as the measured ones are large. Against films' etch rates it's 27 kJ/mol (30%) off for Si, Ge and their compounds, and 44 (54%) too low for metals' oxides. It orders only 24 of 35 clear pairs of films rightly, and wrongly makes nitride faster than silica in dilute HF, and Ge slower than Si in H₂O₂.", "Water's own path also runs in such a bath, so a barrier above water's doesn't mean that this etchant slows the step."], "members": [{"member": "SiH₂(SiH₃)–SiH₃", "ωB97M-V": 143.0, "PBE0-D3(BJ)": 140.2, "r²SCAN-D4": 139.7, "LC-ωPBE-D3(BJ)": 149.8, "ωB97M-V in C-PCM": 151.4}, {"member": "SiH(SiH₃)F–SiH₃", "ωB97M-V": 104.2, "PBE0-D3(BJ)": 102.6, "r²SCAN-D4": 99.3, "LC-ωPBE-D3(BJ)": 115.9, "ωB97M-V in C-PCM": 117.7}, {"member": "Si(SiH₃)F₂–SiH₃", "ωB97M-V": 85.2, "PBE0-D3(BJ)": 84.8, "r²SCAN-D4": 80.8, "LC-ωPBE-D3(BJ)": 98.8, "ωB97M-V in C-PCM": 89.8}], "agreement": {"margin": 4.0, "all methods": {"on_each_member's_sign": {"agree": 3, "disagree": 0}, "on_each_pair's_order": {"agree": 3, "disagree": 0}}, "PBE0-D3(BJ) against ωB97M-V": {"on_each_member's_sign": {"agree": 3, "disagree": 0}, "on_each_pair's_order": {"agree": 3, "disagree": 0}, "mean_difference": -1.6, "mean_absolute_difference_as_percent_of_the_mean_size": 1.4, "mean_absolute_difference_in_changes_between_members_as_percent_of_their_mean_size": 4.2}, "r²SCAN-D4 against ωB97M-V": {"on_each_member's_sign": {"agree": 3, "disagree": 0}, "on_each_pair's_order": {"agree": 3, "disagree": 0}, "mean_difference": -4.2, "mean_absolute_difference_as_percent_of_the_mean_size": 3.8, "mean_absolute_difference_in_changes_between_members_as_percent_of_their_mean_size": 2.8}, "LC-ωPBE-D3(BJ) against ωB97M-V": {"on_each_member's_sign": {"agree": 3, "disagree": 0}, "on_each_pair's_order": {"agree": 3, "disagree": 0}, "mean_difference": 10.7, "mean_absolute_difference_as_percent_of_the_mean_size": 9.7, "mean_absolute_difference_in_changes_between_members_as_percent_of_their_mean_size": 11.8}, "ωB97M-V in C-PCM against ωB97M-V": {"on_each_member's_sign": {"agree": 3, "disagree": 0}, "on_each_pair's_order": {"agree": 3, "disagree": 0}, "mean_difference": 8.83, "mean_absolute_difference_as_percent_of_the_mean_size": 8.0, "mean_absolute_difference_in_changes_between_members_as_percent_of_their_mean_size": 15.4}}}]}